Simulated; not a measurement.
{"property": "how strain changes a point defect's energies", "host": "In0.5Ga0.5As ordered in (001) planes", "formula": "InGaAs2", "defect": "a vacancy of As", "symbol": "v_As", "method": "Plane-wave PAW DFT, in a supercell of 256 sites with one k-point away from Γ, Gaussian smearing of 0.01 eV and no symmetry, at 0 K and without vibrations, dispersion or spin–orbit coupling. Each charge starts from its own lowest site, structure and spin, which a search of many sites, rebonded shapes and random moves had found in r²SCAN and HSE06, without strain and with an older build. Other low shapes or spins were tried again here, and any that came lower was taken. HSE06 relaxed the atoms to 0.005 eV/Å without strain, and to 0.01 at each strain of the series. DD-r²SCAN and r²SCAN each moved the atoms again, without strain. Each method has its own lattice and elastic constants, and its cutoff's middle is 390 eV in HSE06, 450 eV in DD-r²SCAN and 450 eV in r²SCAN. DD-r²SCAN is a dielectric-dependent global hybrid on r²SCAN, whose 8.0% of exact exchange is the inverse of r²SCAN's optical permittivity. Each relaxed cell was searched for lower electronic states. A strained one starts from the unstrained structure and magnetic order, so another form may come lower under strain. Dipoles come from the stress less the perfect supercell's, averaged over the defect's own symmetry. Charged formation energies have Kumagai and Oba's correction, with r²SCAN's static permittivity and its slope in the strain. Their dipoles take the band edge's own slope, in place of the program's estimated offset.", "known_error": "Against measurements, and as a share of their mean size, HSE06 missed the volumes of 12 dopants in Si, Ge, GaAs and diamond by 20% on average, the pressure shifts of 16 levels in Si, Ge, GaAs and InP by 19%, and the traceless dipoles of 6 defects in Si and diamond by 26%, with every clear sign right. Most of those levels' shifts are largely the band's own. No other host was checked, and so no oxide or nitride.", "definitions": "Strain and stress are positive in tension. The conventional cell's a lies along x and its b in the plane of x and y, and tensors are listed as xx, yy, zz, yz, xz and xy. The elastic dipole is minus the formation energy's slope in the strain, with the atoms' chemical potentials fixed. The relaxation volume is that energy's slope in the pressure, where 1 Å³ is 6.24 meV/GPa. It's the crystal's change of volume at a fixed number of sites. An atom's listed neighbours are only its nearest, and may leave out bonds that are over about a tenth longer. So these volumes and the series leave out the new site that a vacancy's atom may take elsewhere, which its formation volume and enthalpy would include. This ordered cell's [1 0 0] is zinc blende's [1 1 0]. A charged defect's values depend on where its electrons go, and have the Fermi level tied to the valence band's top unless they name the conduction band. Where a strain splits either edge, dipoles and slopes take its mean, while the series takes the highest valence state and the lowest conduction one. Under biaxial strain the crystal is a film on the named plane with a free face, and under uniaxial stress a bar along the named direction with free sides, both by linear elasticity. Slopes are for the printed orientation under each equivalent plane or direction. The series takes at each sign the one that lowers the energy most, as if the defect could turn. The values hold only for the printed form and its copies under the host's symmetry. Any form on an unlike site or along an unlike bond wasn't strained, though it can lie close in energy and have slopes of the other sign.", "notes": [], "host_crystal": {"space_group": "P-4m2", "a_b_c_Å": {"HSE06": [4.16, 4.16, 5.926], "DD-r²SCAN": [4.144, 4.144, 5.91], "r²SCAN": [4.153, 4.153, 5.922]}, "volume_per_atom_Å3": {"HSE06": 25.64, "DD-r²SCAN": 25.38, "r²SCAN": 25.54}, "bulk_modulus_GPa": {"HSE06": 64, "DD-r²SCAN": 66, "r²SCAN": 64}, "elastic_constants_in_HSE06_GPa": {"C11": 119, "C12": 24, "C13": 47, "C33": 100, "C44": 47, "C66": 25}, "band_gap_eV": {"HSE06": 0.61, "DD-r²SCAN": 0.67, "r²SCAN": 0.3}, "gap_under_pressure_meV_per_GPa": {"HSE06": 103.9, "DD-r²SCAN": 99.5, "r²SCAN": 96.0}, "dipole_to_add_per_unit_charge_for_the_conduction_band_in_HSE06_eV": [5.9, 5.9, 8.3, 0.0, 0.0, 0.0]}, "states": [{"charge": 1, "net_spin_μB": 0, "structure_in_HSE06": {"point_group_within_0.04_Å": "mm2", "in_words": "A site of As, which in the perfect crystal has 4 neighbours at a mean 2.56 Å, is empty, with 2 In at 2.15 Å and 2 Ga at 3.03 Å from its middle. The host's other largest moves are In by 0.55 Å, In by 0.55 Å, Ga by 0.54 Å and Ga by 0.54 Å.", "nearest_atoms_Å": ["In -1.53 0.00 1.51", "In 1.53 0.00 1.51", "Ga 0.00 2.55 -1.63", "Ga 0.00 -2.55 -1.63"]}, "elastic_dipole_eV": {"HSE06": [-10.2, 4.0, -3.3, 0.0, 0.0, 0.0], "DD-r²SCAN": [-10.5, 3.7, -3.9, 0.0, 0.0, 0.0], "r²SCAN": [-10.2, 3.6, -3.8, 0.0, 0.0, 0.0]}, "relaxation_volume_Å3": {"HSE06": -8.0, "DD-r²SCAN": -8.6, "r²SCAN": -8.7}, "relaxation_volume_with_the_Fermi_level_at_the_conduction_band_Å3": {"HSE06": 8.7, "DD-r²SCAN": 7.3, "r²SCAN": 6.6}, "slopes_of_the_formation_energy": {"meV_per_%_of_biaxial_strain": {"(0 0 1)": {"HSE06": 31, "DD-r²SCAN": 31, "r²SCAN": 29}}, "meV_per_%_of_strain_under_uniaxial_stress": {"[1 0 0]": {"HSE06": 87, "DD-r²SCAN": 88, "r²SCAN": 84}, "[0 1 0]": {"HSE06": -57, "DD-r²SCAN": -57, "r²SCAN": -56}}}}], "agreement_of_the_methods": "Each of the defect's volumes and slopes has 3 methods. Of the 5 that aren't close to zero, they agree on every sign, and their range is a median 7% of the largest size.", "series_in_HSE06": {"hydrostatic_pressure": {"volume_change_%": [-1.5, 0.0, 1.5], "pressure_GPa": [1.0, 0.0, -0.92], "band_gap_eV": [0.708, 0.608, 0.509], "charge_+1": {"change_in_formation_energy_meV": [-56, 0, 41], "the_same_at_the_conduction_band_meV": [44, 0, -58], "mean_distance_from_an_empty_site_of_As_to_its_neighbours_Å": [2.548, 2.587, 2.623]}}, "biaxial_strain_on_(0 0 1)": {"strain_%": [-2.0, -1.0, 0.0, 1.0, 2.0], "stress_GPa": [-2.12, -1.02, 0.0, 0.96, 1.85], "volume_change_per_unit_strain": 1.05, "band_gap_eV": [0.675, 0.645, 0.608, 0.566, 0.484], "rise_of_the_valence_top_beyond_its_mean_slope_meV": [7, 2, 0, 1, 41], "what_spin–orbit_coupling_would_add_to_that_rise_meV": [1, 0, 0, 0, -10], "charge_+1": {"change_in_formation_energy_meV": [-89, -38, 0, 24, 70], "the_same_at_the_conduction_band_meV": [-22, 0, 0, -18, -54], "mean_distance_from_an_empty_site_of_As_to_its_neighbours_Å": [2.554, 2.57, 2.587, 2.603, 2.621]}}, "uniaxial_stress_along_[1 0 0]_unless_another_is_named": {"strain_%": [-1.0, 0.0, 1.0], "stress_GPa": [-0.99, 0.0, 0.95], "volume_change_per_unit_strain": 0.52, "band_gap_eV": [0.587, 0.608, 0.552], "rise_of_the_valence_top_beyond_its_mean_slope_meV": [39, 0, 36], "what_spin–orbit_coupling_would_add_to_that_rise_meV": [-29, 0, -25], "charge_+1": {"direction": ["[1 0 0]", null, "[0 1 0]"], "change_in_formation_energy_meV": [-51, 0, -27], "the_same_at_the_conduction_band_meV": [-72, 0, -83], "mean_distance_from_an_empty_site_of_As_to_its_neighbours_Å": [2.588, 2.587, 2.603]}}}, "run_times": ["r²SCAN relaxation and search for lower states of the perfect supercell, in the DFT code (256 atoms): 312 s on 32 vCPUs (AMD EPYC).", "r²SCAN relaxation, in the DFT code, 3 runs (255 atoms): 196 to 282 s each on 16 vCPUs (AMD EPYC).", "HSE06 relaxation and search for lower states of the perfect supercell, in the DFT code (256 atoms): 104 s on one H200.", "HSE06 relaxation and search for lower states, in the DFT code (255 atoms): 102 s on one H200.", "HSE06 relaxations and searches for lower states under strain of the perfect supercell, in the DFT code, 4 runs (256 atoms): 194 to 353 s each on one H200.", "HSE06 relaxations and searches for lower states under strain, in the DFT code (255 atoms): 779 s on one H200.", "DD-r²SCAN relaxation and search for lower states of the perfect supercell, in the DFT code (256 atoms): 133 s on one H200.", "DD-r²SCAN relaxation and search for lower states, in the DFT code (255 atoms): 140 s on one H200.", "r²SCAN relaxation and search for lower states, in the DFT code (255 atoms): 421 s on 32 vCPUs (AMD EPYC)."]}